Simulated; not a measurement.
{"series": "Adsorption of the fluorocarbons on hydroxylated monoclinic HfO₂(001), with 7.6 bridging OH per nm²", "what_changes": "the carbon frame", "about": "These values are gathered from the members' own records, and the series may have further members that aren't given here. A pair of members is compared in the methods that have both. The methods disagree on it if two put it in opposite orders, each by more than any stated margin, and it's otherwise too close to tell if one is within that margin. Signs are counted likewise. A percentage is null where the mean size is within the margin. Agreement between methods doesn't show that they're right.", "quantities": [{"quantity": "adsorption energy, in eV", "methods_and_checks": ["Plane-wave PAW DFT, with one adsorbate in a periodic slab's cell. A learned potential proposed the poses, r²SCAN+rVV10 relaxed the best, and the other functionals took its lowest structure, which they relaxed again on metals and left as it was elsewhere, so another form may be lower in them. Each value is for the lowest structure found in which the adsorbate stays whole, counted from the clean slab and the free adsorbate, and is negative for binding. A member that reacted in every start, or in effect in its lowest structure, is missing. Reactions weren't searched for and no barrier was calculated, so a member with no remark on a lower product may be only metastable too. Members can also differ in their cell, as each one's coverage shows, and unlike surfaces in their slab's thickness and in how fully they're ended."], "members": [{"member": "CF4", "note": "0.9 per nm²; no bond to the surface; its class is unchecked against measurements", "r²SCAN+rVV10": -0.32, "rev-vdW-DF2": -0.2, "RPBE-D3": -0.16, "HSE06-D3": -0.22, "ωB97M-V": -0.31}, {"member": "C4F6", "note": "0.9 per nm²; C bonded to the surface's Hf at 2.43 Å, hydrogen-bonded; the search also met a lower product of a reaction, at -1.65 eV in r²SCAN+rVV10; its class is unchecked against measurements", "r²SCAN+rVV10": -0.79, "rev-vdW-DF2": -0.37, "RPBE-D3": 0.05, "HSE06-D3": -0.67, "ωB97M-V": -0.85}, {"member": "C4F8", "note": "0.9 per nm²; F partly bonded to the surface's Hf at 2.90 Å; its class is unchecked against measurements", "r²SCAN+rVV10": -0.51, "rev-vdW-DF2": -0.32, "RPBE-D3": -0.26, "HSE06-D3": -0.38, "ωB97M-V": -0.5}], "agreement": {"margin": 0.05, "all methods": {"on_each_member's_sign": {"agree": 2, "disagree": 0, "too_close_to_tell": 1}, "on_each_pair's_order": {"agree": 1, "disagree": 2}}, "rev-vdW-DF2 against r²SCAN+rVV10": {"on_each_member's_sign": {"agree": 3, "disagree": 0}, "on_each_pair's_order": {"agree": 2, "disagree": 0, "too_close_to_tell": 1}, "mean_difference": 0.243, "mean_absolute_difference_as_percent_of_the_mean_size": 45.1, "mean_absolute_difference_in_changes_between_members_as_percent_of_their_mean_size": 63.8}, "RPBE-D3 against r²SCAN+rVV10": {"on_each_member's_sign": {"agree": 2, "disagree": 0, "too_close_to_tell": 1}, "on_each_pair's_order": {"agree": 1, "disagree": 2}, "mean_difference": 0.417, "mean_absolute_difference_as_percent_of_the_mean_size": 77.2, "mean_absolute_difference_in_changes_between_members_as_percent_of_their_mean_size": 144.7}, "HSE06-D3 against r²SCAN+rVV10": {"on_each_member's_sign": {"agree": 3, "disagree": 0}, "on_each_pair's_order": {"agree": 3, "disagree": 0}, "mean_difference": 0.117, "mean_absolute_difference_as_percent_of_the_mean_size": 21.6, "mean_absolute_difference_in_changes_between_members_as_percent_of_their_mean_size": 6.4}, "ωB97M-V against r²SCAN+rVV10": {"on_each_member's_sign": {"agree": 3, "disagree": 0}, "on_each_pair's_order": {"agree": 3, "disagree": 0}, "mean_difference": -0.0133, "mean_absolute_difference_as_percent_of_the_mean_size": 4.9, "mean_absolute_difference_in_changes_between_members_as_percent_of_their_mean_size": 14.9}}}]}